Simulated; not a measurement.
{"series": "Adsorption of Mo(CO)6 on Si(111)", "what_changes": "how the surface is ended", "about": "These values are gathered from the members' own records, and the series may have further members that aren't given here. A pair of members is compared in the methods that have both. The methods disagree on it if two put it in opposite orders, each by more than any stated margin, and it's otherwise too close to tell if one is within that margin. Signs are counted likewise. A percentage is null where the mean size is within the margin. Agreement between methods doesn't show that they're right.", "quantities": [{"quantity": "adsorption energy, in eV", "methods_and_checks": ["Plane-wave PAW DFT, with one adsorbate in a periodic slab's cell. A learned potential proposed the poses, r²SCAN+rVV10 relaxed the best, and the other functionals took its lowest structure, which they relaxed again on metals and left as it was elsewhere, so another form may be lower in them. Each value is for the lowest structure found in which the adsorbate stays whole, counted from the clean slab and the free adsorbate, and is negative for binding. A member that reacted in every start, or in effect in its lowest structure, is missing. Reactions weren't searched for and no barrier was calculated, so a member with no remark on a lower product may be only metastable too. Members can also differ in their cell, as each one's coverage shows, and unlike surfaces in their slab's thickness and in how fully they're ended."], "members": [{"member": "Si(111), with one CH₃ on each top Si atom", "note": "0.9 per nm²; no bond to the surface; its class is unchecked against measurements", "r²SCAN+rVV10": -0.34, "rev-vdW-DF2": -0.28, "RPBE-D3": -0.32, "HSE06-D3": -0.37, "ωB97M-V": -0.37}, {"member": "Si(111), with one Cl on each top Si atom", "note": "0.9 per nm²; no bond to the surface; its class is unchecked against measurements", "r²SCAN+rVV10": -0.33, "rev-vdW-DF2": -0.28, "RPBE-D3": -0.31, "HSE06-D3": -0.38, "ωB97M-V": -0.36}, {"member": "Si(111), with one H on each top Si atom", "note": "0.9 per nm²; no bond to the surface; its class is unchecked against measurements", "r²SCAN+rVV10": -0.28, "rev-vdW-DF2": -0.28, "RPBE-D3": -0.32, "HSE06-D3": -0.42, "ωB97M-V": -0.35}], "agreement": {"margin": 0.05, "all methods": {"on_each_member's_sign": {"agree": 3, "disagree": 0}, "on_each_pair's_order": {"agree": 0, "disagree": 0, "too_close_to_tell": 3}}, "rev-vdW-DF2 against r²SCAN+rVV10": {"on_each_member's_sign": {"agree": 3, "disagree": 0}, "on_each_pair's_order": {"agree": 0, "disagree": 0, "too_close_to_tell": 3}, "mean_difference": 0.0367, "mean_absolute_difference_as_percent_of_the_mean_size": 11.6, "mean_absolute_difference_in_changes_between_members_as_percent_of_their_mean_size": null}, "RPBE-D3 against r²SCAN+rVV10": {"on_each_member's_sign": {"agree": 3, "disagree": 0}, "on_each_pair's_order": {"agree": 0, "disagree": 0, "too_close_to_tell": 3}, "mean_difference": 0.0, "mean_absolute_difference_as_percent_of_the_mean_size": 8.4, "mean_absolute_difference_in_changes_between_members_as_percent_of_their_mean_size": null}, "HSE06-D3 against r²SCAN+rVV10": {"on_each_member's_sign": {"agree": 3, "disagree": 0}, "on_each_pair's_order": {"agree": 0, "disagree": 0, "too_close_to_tell": 3}, "mean_difference": -0.0733, "mean_absolute_difference_as_percent_of_the_mean_size": 23.2, "mean_absolute_difference_in_changes_between_members_as_percent_of_their_mean_size": null}, "ωB97M-V against r²SCAN+rVV10": {"on_each_member's_sign": {"agree": 3, "disagree": 0}, "on_each_pair's_order": {"agree": 0, "disagree": 0, "too_close_to_tell": 3}, "mean_difference": -0.0433, "mean_absolute_difference_as_percent_of_the_mean_size": 13.7, "mean_absolute_difference_in_changes_between_members_as_percent_of_their_mean_size": null}}}]}